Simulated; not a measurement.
{"formula": "Ca2GdBiO6", "space_group": "R3", "property": "orbital make-up of the electronic states", "method": {"name": "r²SCAN, with Löwdin's projections of the states", "program": "our DFT code", "known_error": "In our tests on 61 crystals, our DFT code and VASP agreed within 0.05 eV on a centre and 1 point on a share nine times in ten, but another choice of orbitals often changes a share by 10 to 60% of itself, and typically moves a centre by 0.1 eV, or by 0.3 for an early metal's d and 0.7 for a metal's p."}, "notes": ["Our DFT code projects the states on free atoms' orbitals, made orthogonal by Löwdin's method, and our own script averages over energy, so counts and shares are approximate.", "A shell's centre is the mean energy of the middle 80% of its filled states, over all its element's atoms, and its marks are the means around their 10% and 90% points. Its count includes its share of the bonds, so a formally empty shell has one too.", "What a shell has below the lowest energy that is counted, as in the 2s bands of N, O and F, is left out, so its count can be short.", "r²SCAN puts Gd's filled 4f states about 3 eV too high, and its empty ones too low.", "Energies are from the valence-band top, and states are counted down to −12 eV, or −17 for Bi 6s. A shell may have gaps between its marks, so its centre is a mean and needn't be a level. Weight in a distant band can pull a mark far out, and the centre too.", "The shares of the highest filled and the lowest empty state are means over any states that are degenerate with them. Those within 0.3 eV can differ, since a flatter band nearby can outweigh that state.", "The rest of the states lies in shells that aren't named, such as most elements' outer s, or in no orbital, as between the atoms. Most metals' empty p shells aren't projected on, so their neighbours' counts and shares take in part of that weight.", "The empty d shell of Ca is projected on for the shares, and not for the counts.", "The d shells of Ca and Gd are wide enough to take in part of the neighbours' states, so their weight in the filled states can be too high.", "These states are calculated without spin–orbit coupling, which would split Bi 6p and Gd 4f.", "The remaining notes are on the crystal's structure and ground state.", "The gap in r²SCAN is typically 20 to 30% too narrow, by our tests.", "r²SCAN can choose the wrong magnetic order, or give one to a crystal that really has none."], "caution": "The crystal's structure or ground state is in some doubt; see the notes after the results.", "structure": {"cell": {"a": 5.796, "c": 14.974}, "sites": [["Ca", "3a", 0, 0, 0], ["Ca", "3a", 0, 0, 0.4971], ["Gd", "3a", 0, 0, 0.2203], ["Bi", "3a", 0, 0, 0.713], ["O", "9b", 0.0554, 0.3399, 0.7817], ["O", "9b", 0.0657, 0.6933, 0.2872]], "relaxed_in": "r²SCAN", "starting_structure": "a guess, made by putting other elements into another crystal's structure, and relaxing or resizing it with learned potentials"}, "values": {"filled_shells": {"Gd 5d": {"electrons_per_atom": 1.2, "centre_eV": -2.03, "lower_mark_eV": -3.7, "upper_mark_eV": -0.8}, "Gd 4f": {"electrons_per_atom": 7.1, "centre_eV": -1.78, "lower_mark_eV": -2.1, "upper_mark_eV": -0.9}, "Bi 6s": {"electrons_per_atom": 1.0, "centre_eV": -8.14, "lower_mark_eV": -8.7, "upper_mark_eV": -8.0}, "Bi 6p": {"electrons_per_atom": 1.1, "centre_eV": -3.51, "lower_mark_eV": -3.8, "upper_mark_eV": -2.7}, "O 2p": {"electrons_per_atom": 5.1, "centre_eV": -1.4, "lower_mark_eV": -3.4, "upper_mark_eV": -0.3}}, "shares_within_0.3_eV_of_the_valence_band_top_percent": {"O 2p": 87, "Gd 4f": 8, "Ca 3d": 1, "Gd 5d": 1, "the rest": 2}, "shares_within_0.3_eV_of_the_conduction_band_bottom_percent": {"O 2p": 47, "Bi 6s": 28, "Gd 5d": 7, "Ca 3d": 3, "Gd 4f": 1, "the rest": 14}, "shares_of_the_highest_filled_state_percent": {"O 2p": 86, "Gd 4f": 10, "Ca 3d": 1, "Gd 5d": 1, "the rest": 2}, "shares_of_the_lowest_empty_state_percent": {"O 2p": 44, "Bi 6s": 21, "Ca 3d": 2, "the rest": 32}, "other_spins_edge_below_the_valence_band_top_eV": 0.22, "other_spins_edge_above_the_conduction_band_bottom_eV": 0.08, "top_and_bottom_have_opposite_spins": false}, "ground_state": {"method": "r²SCAN", "program": "our DFT code", "energy_above_hull_meV_per_atom": 6, "magnetic_order": "ferromagnetic", "kind_of_order_is_decided_in_this_method": false}, "notes_on_the_results": {"notes": ["The remaining notes are on the crystal's structure and ground state.", "The magnetic order is undecided, since the lowest states are too close to rank with confidence.", "The gap depends on the order: in r²SCAN and on the same k-points, another state, with opposed spins and no net moment, has a gap that is 0.10 eV wider."]}, "run_times": {"this_property": ["Our DFT code, r²SCAN single point with density of states, 2 runs (10 atoms, 6×6×6 k-mesh, 12×12×12 k-mesh for the density of states, spin-polarised): 77 s to 1.7 min each on 16 vCPUs (Intel Xeon).", "Of these, the runs added for the analysis of the shells (methods run: r²SCAN) used 21 vCPU-minutes.", "Of these, the runs added for the analysis of the band edges (methods run: r²SCAN) used 27 vCPU-minutes.", "A calculation may also rest on runs that weren't added for it."]}}